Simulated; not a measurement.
{"formula": "Ca7Pd4Sn13", "space_group": "P4/m", "property": "orbital make-up of the electronic states", "method": {"name": "r²SCAN, with Löwdin's projections of the states", "program": "our DFT code", "known_error": "In our tests on 61 crystals, our DFT code and VASP agreed within 0.05 eV on a centre and 1 point on a share nine times in ten, but another choice of orbitals often changes a share by 10 to 60% of itself, and typically moves a centre by 0.1 eV, or by 0.3 for an early metal's d and 0.7 for a metal's p."}, "notes": ["Our DFT code projects the states on free atoms' orbitals, made orthogonal by Löwdin's method, and our own script averages over energy, so counts and shares are approximate.", "A shell's centre is the mean energy of the middle 80% of its filled states, over all its element's atoms, and its marks are the means around their 10% and 90% points. Its count includes its share of the bonds, so a formally empty shell has one too.", "Energies are from the Fermi level, and states are counted down to −12 eV, or −17 for Sn 5s and Sn 5p. A shell may have gaps between its marks, so its centre is a mean and needn't be a level. Weight in a distant band can pull a mark far out, and the centre too.", "Densities of states are of both spins, and are converged to about 5%, except beside narrow peaks and in dips. Those at the Fermi level are averaged over about 0.1 eV, so beside a steep edge they take in its tail.", "The rest of the states lies in shells that aren't named, such as most elements' outer s, or in no orbital, as between the atoms. Most metals' empty p shells aren't projected on, so their neighbours' counts and shares take in part of that weight.", "The empty d shell of Ca is projected on for the shares, and not for the counts.", "The d shell of Ca is wide enough to take in part of the neighbours' states, so its weight at the Fermi level can be too high.", "These states are calculated without spin–orbit coupling, which would split Sn 5p."], "values": {"filled_shells": {"Pd 4d": {"electrons_per_atom": 9.4, "centre_eV": -3.61, "lower_mark_eV": -4.8, "upper_mark_eV": -2.1}, "Sn 5s": {"electrons_per_atom": 1.5, "centre_eV": -7.32, "lower_mark_eV": -9.4, "upper_mark_eV": -2.5}, "Sn 5p": {"electrons_per_atom": 3.1, "centre_eV": -2.56, "lower_mark_eV": -6.2, "upper_mark_eV": -0.5}}, "states_at_the_fermi_level_per_eV_per_atom": 0.39, "mean_states_per_eV_per_atom_in_ranges_from_the_fermi_level": {"−1.5 to 0 eV": 0.51, "−0.3 to 0 eV": 0.46, "0 to 0.3 eV": 0.3, "0 to 1.5 eV": 0.33}, "shares_at_the_fermi_level_percent": {"Sn 5p": 56, "Ca 3d": 23, "Pd 4d": 8, "Sn 5s": 7, "the rest": 5}, "states_at_the_fermi_level_per_eV_per_atom_of_its_element": {"Ca 3d": 0.31, "Pd 4d": 0.2, "Sn 5s": 0.051, "Sn 5p": 0.4}}, "structure": {"cell": {"a": 11.438, "c": 4.669}, "sites": [["Ca", "1a", 0, 0, 0], ["Ca", "2f", 0, 0.5, 0.5], ["Ca", "4k", 0.3335, 0.3326, 0.5], ["Pd", "4j", 0.1185, 0.7172, 0], ["Sn", "1c", 0.5, 0.5, 0], ["Sn", "4j", 0.115, 0.2855, 0], ["Sn", "4j", 0.2217, 0.5086, 0], ["Sn", "4k", 0.0732, 0.8157, 0.5]], "relaxed_in": "r²SCAN", "starting_structure": "a guess, made by putting other elements into another crystal's structure, and relaxing or resizing it with learned potentials"}, "ground_state": {"method": "r²SCAN", "program": "our DFT code", "energy_above_hull_meV_per_atom": 20, "magnetic_order": "none"}, "notes_on_the_results": {"notes": ["Within 1.5 eV of the Fermi level the density of states, per eV and atom and averaged over about 0.1 eV, is highest (0.59) at −1.35 eV. Within 1.5 eV of the Fermi level it is lowest (0.26) at +0.85 eV."]}, "run_times": {"this_property": ["Our DFT code, r²SCAN single point with density of states, 2 runs (24 atoms, 72 k-points, 504-point k-mesh for the density of states): 2.1 to 2.5 min each on 16 vCPUs (Intel Xeon).", "Of these, the runs added for the analysis of the shells (methods run: r²SCAN) used 34 vCPU-minutes.", "Of these, the runs added for the analysis of the Fermi level (methods run: r²SCAN) used 41 vCPU-minutes.", "A calculation may also rest on runs that weren't added for it."]}}